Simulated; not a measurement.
{"formula": "La3O4Br", "space_group": "Cmcm", "property": "band gap", "method": {"name": "HSE06, without phonons or spin–orbit coupling, but for the values that name the coupling", "program": "dft", "known_error": "In our tests on crystals other than halides to which it gave 4 to 6 eV, HSE06 missed 14 measured band gaps by 0.4 eV on average, nearly always too narrow, and 28 edges of absorption by as much, either way."}, "values": {"band_gap_eV": 5.29, "gap_type": "direct", "valence_top_at": "Γ", "conduction_bottom_at": "Γ", "least_direct_gap_eV": 5.29, "band_gap_with_spin_orbit_eV": 5.26}, "structure": {"cell": {"a": 4.271, "b": 12.585, "c": 12.399}, "sites": [["La", "4c", 0, 0.3796, 0.25], ["La", "8f", 0, 0.321, 0.6013], ["O", "4c", 0, 0.5634, 0.25], ["O", "4c", 0, 0.7995, 0.25], ["O", "8f", 0, 0.2674, 0.0899], ["Br", "4a", 0, 0, 0]], "relaxed_in": "r²SCAN", "starting_structure": "a guess, made by putting other elements into another crystal's structure, and relaxing or resizing it with learned potentials"}, "ground_state": {"method": "r²SCAN", "program": "dft", "energy_above_hull_meV_per_atom": 0, "band_gap_eV": 4.39, "magnetic_order": "none"}, "notes_on_the_results": {"notes": ["The gap with spin–orbit coupling is HSE06's, less the 0.03 eV that the coupling takes from the gap in r²SCAN on this structure."]}, "run_times": {"this_property": ["HSE06 single point with band energies (16 atoms, 24 k-points, bands at 3 k-points): 17 s on 16 vCPUs (Intel Xeon).", "r²SCAN+SOC single point with band energies (16 atoms, 40 k-points, with a search for the band edges over many further k-points): 36 s on 16 vCPUs (Intel Xeon).", "Together these used 14 vCPU-minutes.", "Of these, the runs added for a study of the band edges with spin–orbit coupling (methods run: r²SCAN+SOC) used 9.6 vCPU-minutes.", "A calculation may also rest on runs that weren't added for it."]}}